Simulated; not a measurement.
{"material": "P-3m1 SnSe₂(0001) on Fm-3m ScN(100)", "family": "junctions of semiconductors and insulators", "design": {"substrate": "ScN", "film": "SnSe2", "fit": 1}, "method": "One abrupt interface between two stoichiometric slabs in vacuum, at 0 K, with the film strained to the substrate. Indices are on the axes of each space group's standard setting. Each crystal was relaxed beforehand in r²SCAN+rVV10 in VASP. The learned potential PET-MAD ranked its faces and endings, and with D3 chose the arrangement, and but for magnetic metals and some other magnets set the film's thinning and inner displacements and each slab's far face, which DFT holds as they are. r²SCAN+rVV10 in our DFT code (PAW, 480 eV, dipole correction) relaxed up to 6 Å on each side of the interface, and the same atoms of each slab alone, for up to three pairs of endings. The values are those of the pair with the highest work of separation less the cost of its two cuts, which is the potential's less what the bare slabs gain in DFT. Band edges are those of the unstrained bulk crystals in HSE06, plus any spin–orbit shift from r²SCAN in VASP, lined up by the atoms' potentials in each slab's middle, and followed to the interface along any field there.", "check_against_measurements": {"summary": "The valence offsets were compared with published measurements on 103 pairs, whatever face was measured, and the conduction offsets on 40, many of them derived from measured gaps. They were 0.91 and 0.93 eV off (root mean square). Half of the valence offsets were within 0.38 eV, but 19 missed by over 1 eV, and the worst by 3.9 eV. Sorted afterwards, those with a face that is said to be made neutral by a partly filled plane, or with a warning of a field, did no better than predicting no change, and those with a gap of over 6 eV were about 1.2 eV off. The work and the dipole are unchecked. About a fifth of the library was added after this comparison: most of its magnets, ordered alloys and semimetals, every crystal of over 24 atoms, and those with Pr, Nd or a noble gas.", "properties": {"valence offset": {"bar": "missed, with a mean error in a change of 0.92 eV, against a bar of 0.35 and 1.76 for predicting no change", "least_change_taken_as_resolved": "0.95 eV"}, "conduction offset": {"bar": "missed, with a mean error in a change of 0.70 eV, against a bar of 0.35 and 1.42 for predicting no change", "least_change_taken_as_resolved": "0.95 eV"}}}, "known_limit": "Our DFT code often warns that a k-mesh, which is shifted off Γ, lacks the crystal's symmetry. For 107 bulk crystals with that warning, the HSE06 gaps were within 0.1 eV of VASP's. Its effect on the slabs is untested.", "warnings": ["Nothing tests how far the two crystals would react in time, or whether this interface could be grown. Other faces, endings or oxygen contents can give very different values."], "caution": "Some of these results are doubtful; see the notes after them.", "substrate": {"formula": "ScN", "space_group": "Fm-3m", "lattice_lengths_A": [4.503, 4.503, 4.503], "face": "(100)", "cells_in_the_ending": 1, "outer_planes_before_relaxing": "ScN, ScN at 2.3 Å", "on_the_relaxed_bare_face": "each element's outermost atom lies at a depth of 0.0 Å for N and 0.0 Å for Sc", "hse06_gap_eV": 0.92, "r2scan_rvv10_gap_without_spin_orbit_coupling_eV": 0.32, "spin_orbit_coupling_included": false, "bare_ionisation_energy_eV": 4.22, "bare_electron_affinity_eV": 3.29}, "film": {"formula": "SnSe2", "space_group": "P-3m1", "lattice_lengths_A": [3.835, 3.835, 6.22], "face": "(0001)", "cells_in_the_ending": 1, "outer_planes_before_relaxing": "Se, Sn at 1.6 Å", "on_the_relaxed_bare_face": "each element's outermost atom lies at a depth of 0.0 Å for Se and 1.6 Å for Sn", "note": "The lattice lengths are the unstrained crystal's, and the bare levels the strained film's.", "hse06_gap_eV": 1.27, "r2scan_rvv10_gap_without_spin_orbit_coupling_eV": 0.89, "spin_orbit_coupling_included": true, "bare_ionisation_energy_eV": 6.35, "bare_electron_affinity_eV": 5.08}, "fit": "5 cells of SnSe₂(0001) on 6 of ScN(100), with [1-100] along [011], in 60.8 Å² and 180 atoms; the film is strained by −0.4% and −4.1% in the plane and +2.7% along its normal", "values": {"valence_offset_eV": -0.97, "conduction_offset_eV": -0.63, "work_of_separation_J_per_m2": 0.58, "shortest_distance_across_A": 2.95, "interface_dipole_eV": 1.16, "alignment": "staggered (type II), with the lower conduction edge in SnSe₂ and the higher valence edge in ScN"}, "standard_errors": {"valence_offset_eV": 0.2, "conduction_offset_eV": 0.2, "interface_dipole_eV": 0.2}, "definitions": {"valence_offset_eV": "The film's valence edge less the substrate's.", "conduction_offset_eV": "The film's conduction edge less the substrate's.", "work_of_separation_J_per_m2": "The energy to part the interface into two relaxed slabs, with the film still strained.", "shortest_distance_across_A": "The shortest distance between an atom of the substrate and one of the film.", "interface_dipole_eV": "How far joining raises the film's levels against the substrate's, from where a common vacuum level puts them.", "standard_errors": "Rough allowances for tied endings, a field in a slab, charge in r²SCAN's bands or a semimetal's gap on the k-mesh. They aren't statistical, and leave out the method's own error."}, "search": ["the learned potential PET-MAD, with D3's dispersion, relaxed 32 placings, and has a work of separation of 0.97 J/m² for this one", "ScN ends, before relaxing and in one cell of its face, in ScN, ScN at 2.3 Å", "SnSe₂ ends, before relaxing and in one cell of its face, in Se, Sn at 1.6 Å"], "other_endings": [], "bonding": "shortest distance across 2.95 Å (Se–Sc, the film's atom first); contacts within 1.17 times their covalent radii and 0.7 Å of both atoms' shortest: Se–Sc 9.9 per nm² at 2.95–3.35 Å", "structure": {"cell_A": [[-6.369, 0.0, 0.0], [-3.184, -9.553, 0.0], [0.0, 0.0, 60.48]], "symbols": "Sc N Sc N Sc N Sc N Sc N Sc N Sc N Sc N Sc N Sc N Sc N Sc N Sc N Sc N Sc N Sc N Sc N Sc N Sc N Sc N Sc N Sc N Sc N Sc N Sc N Sc N Sc N Sc N Sc N Sc N Sc N Sc N Sc N Sc N Sc N Sc N Sc N Sc N Sc N Sc N Sc N Sc N Sc N Sc N Sc N Sc N Sc N Sc N Sc N Sc N Sc N Sc N Sc N Sc N Sc N Sc N Sc N Sc N Sc N Sc N Se Sn Se Se Sn Se Se Sn Se Se Sn Se Se Sn Se Se Sn Se Se Sn Se Se Sn Se Se Sn Se Se Sn Se Se Sn Se Se Sn Se Se Sn Se Se Sn Se Se Sn Se Se Sn Se Se Sn Se Se Sn Se Se Sn Se Se Sn Se", "substrate_atoms": 120, "positions_from_the_learned_potential_A": [[-4.78, -4.78, 7.72], [-6.37, -6.37, 7.7], [-6.37, -6.37, 9.9], [-4.78, -4.78, 9.88], [-4.78, -4.78, 12.12], [-6.37, -6.37, 12.12], [-6.37, -6.37, 14.37], [-4.78, -4.78, 14.37], [-4.78, -4.78, 16.62], [-6.37, -6.37, 16.62], [-6.37, -6.37, 18.87], [-4.78, -4.78, 18.87], [-4.78, -4.78, 21.12], [-6.37, -6.37, 21.12], [-6.37, -6.37, 23.35], [-4.78, -4.78, 23.32], [-4.77, -4.78, 25.58], [-6.37, -6.37, 25.58], [-6.37, -6.37, 27.78], [-4.77, -4.77, 27.71], [-4.78, -1.59, 7.72], [-6.37, -3.19, 7.7], [-6.37, -3.18, 9.9], [-4.78, -1.59, 9.88], [-4.78, -1.59, 12.12], [-6.37, -3.18, 12.12], [-6.37, -3.18, 14.37], [-4.78, -1.59, 14.37], [-4.78, -1.59, 16.62], [-6.37, -3.18, 16.62], [-6.37, -3.18, 18.87], [-4.78, -1.59, 18.87], [-4.78, -1.59, 21.12], [-6.37, -3.18, 21.12], [-6.37, -3.18, 23.35], [-4.78, -1.59, 23.32], [-4.77, -1.59, 25.58], [-6.37, -3.18, 25.58], [-6.36, -3.19, 27.78], [-4.78, -1.59, 27.72], [-7.96, -4.78, 7.72], [-3.18, -6.37, 7.7], [-3.18, -6.37, 9.9], [-1.59, -4.78, 9.88], [-7.96, -4.78, 12.12], [-3.18, -6.37, 12.12], [-3.18, -6.37, 14.37], [-1.59, -4.78, 14.37], [-1.59, -4.78, 16.62], [-3.18, -6.37, 16.62], [-3.18, -6.37, 18.87], [-7.96, -4.78, 18.87], [-7.96, -4.78, 21.12], [-3.18, -6.37, 21.12], [-3.18, -6.37, 23.35], [-7.96, -4.78, 23.32], [-1.6, -4.78, 25.58], [-3.18, -6.37, 25.56], [-3.18, -6.37, 27.79], [-1.6, -4.78, 27.71], [-1.59, -1.59, 7.72], [-3.18, -3.19, 7.7], [-3.18, -3.18, 9.9], [-1.59, -1.59, 9.88], [-1.59, -1.59, 12.12], [-3.18, -3.18, 12.12], [-3.18, -3.18, 14.37], [-1.59, -1.59, 14.37], [-1.59, -1.59, 16.62], [-3.18, -3.18, 16.62], [-3.18, -3.18, 18.87], [-1.59, -1.59, 18.87], [-1.59, -1.59, 21.12], [-3.18, -3.18, 21.12], [-3.18, -3.18, 23.35], [-1.59, -1.59, 23.32], [-1.59, -1.59, 25.58], [-3.18, -3.18, 25.56], [-3.18, -3.18, 27.79], [-1.6, -1.59, 27.72], [-4.78, -7.96, 7.72], [-3.18, -0.0, 7.7], [-6.37, -9.55, 9.9], [-4.78, -7.96, 9.88], [-4.78, -7.96, 12.12], [-3.18, 0.0, 12.12], [-6.37, -9.55, 14.37], [-4.78, -7.96, 14.37], [-4.78, -7.96, 16.62], [-6.37, -9.55, 16.62], [-3.18, 0.0, 18.87], [-4.78, -7.96, 18.87], [-4.78, -7.96, 21.12], [-3.18, 0.0, 21.12], [-6.37, -9.55, 23.35], [-4.78, -7.96, 23.32], [-4.77, -7.96, 25.58], [-6.37, -9.55, 25.57], [-6.37, -9.55, 27.79], [-4.78, -7.96, 27.72], [-7.96, -7.96, 7.72], [-6.37, -0.0, 7.7], [-9.55, -9.55, 9.9], [-7.96, -7.96, 9.88], [-7.96, -7.96, 12.12], [0.0, 0.0, 12.12], [-3.18, -9.55, 14.37], [-7.96, -7.96, 14.37], [-7.96, -7.96, 16.62], [-3.18, -9.55, 16.62], [-9.55, -9.55, 18.87], [-7.96, -7.96, 18.87], [-7.96, -7.96, 21.12], [-9.55, -9.55, 21.12], [-6.37, -0.0, 23.35], [-7.96, -7.96, 23.32], [-7.96, -7.96, 25.58], [-0.0, -0.0, 25.57], [-6.37, -0.01, 27.79], [-7.97, -7.96, 27.72], [-2.11, -0.93, 52.78], [-4.24, -8.57, 51.19], [-6.37, -8.57, 49.58], [-2.17, -0.93, 46.51], [-4.29, -8.57, 44.91], [-6.42, -8.57, 43.3], [-2.17, -0.93, 40.12], [-4.29, -8.57, 38.52], [-6.42, -8.57, 36.91], [-2.18, -0.94, 33.9], [-4.31, -8.59, 32.32], [-6.42, -8.59, 30.68], [-5.29, -2.84, 52.78], [-4.24, -0.93, 51.19], [-6.37, -0.93, 49.58], [-5.35, -2.84, 46.51], [-4.29, -0.93, 44.91], [-6.42, -0.93, 43.3], [-5.35, -2.84, 40.12], [-4.29, -0.93, 38.52], [-6.42, -0.93, 36.91], [-5.36, -2.82, 33.88], [-4.31, -0.89, 32.32], [-6.42, -0.9, 30.68], [-5.29, -6.66, 52.78], [-4.24, -4.75, 51.19], [-6.37, -4.75, 49.58], [-5.35, -6.66, 46.51], [-4.29, -4.75, 44.91], [-6.42, -4.75, 43.3], [-5.35, -6.66, 40.12], [-4.29, -4.75, 38.52], [-6.42, -4.75, 36.91], [-5.36, -6.66, 33.87], [-4.31, -4.74, 32.31], [-6.41, -4.74, 30.67], [-2.11, -4.75, 52.78], [-1.05, -2.84, 51.19], [-3.19, -2.84, 49.58], [-2.17, -4.75, 46.51], [-1.11, -2.84, 44.91], [-3.23, -2.84, 43.3], [-2.17, -4.75, 40.12], [-1.11, -2.84, 38.52], [-3.23, -2.84, 36.91], [-2.19, -4.74, 33.91], [-1.14, -2.85, 32.33], [-3.25, -2.85, 30.69], [-8.48, -8.57, 52.78], [-7.42, -6.66, 51.19], [-3.19, -6.66, 49.58], [-8.53, -8.57, 46.51], [-7.48, -6.66, 44.91], [-3.23, -6.66, 43.3], [-8.53, -8.57, 40.12], [-7.48, -6.66, 38.52], [-3.23, -6.66, 36.91], [-8.56, -8.54, 33.9], [-7.51, -6.63, 32.33], [-3.25, -6.64, 30.69]], "relaxed_positions_A": [[-4.78, -4.78, 7.72], [-6.37, -6.37, 7.7], [-6.37, -6.37, 9.9], [-4.78, -4.78, 9.88], [-4.78, -4.78, 12.12], [-6.37, -6.37, 12.12], [-6.37, -6.37, 14.37], [-4.78, -4.78, 14.37], [-4.78, -4.78, 16.62], [-6.37, -6.37, 16.62], [-6.37, -6.37, 18.87], [-4.78, -4.78, 18.87], [-4.78, -4.78, 21.12], [-6.37, -6.37, 21.12], [-6.37, -6.37, 23.37], [-4.78, -4.78, 23.35], [-4.77, -4.78, 25.61], [-6.37, -6.37, 25.61], [-6.36, -6.36, 27.81], [-4.77, -4.78, 27.76], [-4.78, -1.59, 7.72], [-6.37, -3.19, 7.7], [-6.37, -3.18, 9.9], [-4.78, -1.59, 9.88], [-4.78, -1.59, 12.12], [-6.37, -3.18, 12.12], [-6.37, -3.18, 14.37], [-4.78, -1.59, 14.37], [-4.78, -1.59, 16.62], [-6.37, -3.18, 16.62], [-6.37, -3.18, 18.87], [-4.78, -1.59, 18.87], [-4.78, -1.59, 21.12], [-6.37, -3.18, 21.12], [-6.37, -3.18, 23.37], [-4.78, -1.59, 23.35], [-4.77, -1.59, 25.61], [-6.37, -3.18, 25.61], [-6.36, -3.19, 27.81], [-4.77, -1.59, 27.77], [-7.96, -4.78, 7.72], [-3.18, -6.37, 7.7], [-3.18, -6.37, 9.9], [-1.59, -4.78, 9.88], [-7.96, -4.78, 12.12], [-3.18, -6.37, 12.12], [-3.18, -6.37, 14.37], [-1.59, -4.78, 14.37], [-1.59, -4.78, 16.62], [-3.18, -6.37, 16.62], [-3.18, -6.37, 18.87], [-7.96, -4.78, 18.87], [-7.96, -4.78, 21.12], [-3.18, -6.37, 21.12], [-3.18, -6.37, 23.37], [-7.96, -4.78, 23.35], [-1.59, -4.78, 25.61], [-3.18, -6.37, 25.6], [-3.18, -6.37, 27.82], [-1.59, -4.78, 27.77], [-1.59, -1.59, 7.72], [-3.18, -3.19, 7.7], [-3.18, -3.18, 9.9], [-1.59, -1.59, 9.88], [-1.59, -1.59, 12.12], [-3.18, -3.18, 12.12], [-3.18, -3.18, 14.37], [-1.59, -1.59, 14.37], [-1.59, -1.59, 16.62], [-3.18, -3.18, 16.62], [-3.18, -3.18, 18.87], [-1.59, -1.59, 18.87], [-1.59, -1.59, 21.12], [-3.18, -3.18, 21.12], [-3.18, -3.18, 23.37], [-1.59, -1.59, 23.35], [-1.59, -1.59, 25.61], [-3.18, -3.18, 25.6], [-3.18, -3.18, 27.82], [-1.59, -1.59, 27.77], [-4.78, -7.96, 7.72], [-3.18, -0.0, 7.7], [-6.37, -9.55, 9.9], [-4.78, -7.96, 9.88], [-4.78, -7.96, 12.12], [-3.18, 0.0, 12.12], [-6.37, -9.55, 14.37], [-4.78, -7.96, 14.37], [-4.78, -7.96, 16.62], [-6.37, -9.55, 16.62], [-3.18, 0.0, 18.87], [-4.78, -7.96, 18.87], [-4.78, -7.96, 21.12], [-3.18, 0.0, 21.12], [-6.37, -9.55, 23.37], [-4.78, -7.96, 23.35], [-4.77, -7.96, 25.61], [-6.37, -9.55, 25.61], [-6.37, -9.54, 27.83], [-4.77, -7.96, 27.77], [-7.96, -7.96, 7.72], [-6.37, -0.0, 7.7], [-9.55, -9.55, 9.9], [-7.96, -7.96, 9.88], [-7.96, -7.96, 12.12], [0.0, 0.0, 12.12], [-3.18, -9.55, 14.37], [-7.96, -7.96, 14.37], [-7.96, -7.96, 16.62], [-3.18, -9.55, 16.62], [-9.55, -9.55, 18.87], [-7.96, -7.96, 18.87], [-7.96, -7.96, 21.12], [-9.55, -9.55, 21.12], [-6.37, -0.0, 23.37], [-7.96, -7.96, 23.35], [-7.96, -7.96, 25.61], [0.0, -0.0, 25.61], [-6.37, -0.01, 27.83], [-7.96, -7.96, 27.77], [-2.11, -0.9, 52.91], [-4.24, -8.55, 51.31], [-6.37, -8.55, 49.71], [-2.16, -0.9, 46.64], [-4.29, -8.54, 45.04], [-6.42, -8.54, 43.43], [-2.16, -0.9, 40.25], [-4.29, -8.54, 38.65], [-6.42, -8.54, 37.04], [-2.2, -0.94, 33.97], [-4.34, -8.59, 32.37], [-6.45, -8.58, 30.75], [-5.29, -2.81, 52.91], [-4.24, -0.91, 51.31], [-6.37, -0.91, 49.71], [-5.35, -2.81, 46.64], [-4.29, -0.9, 45.04], [-6.42, -0.9, 43.43], [-5.35, -2.81, 40.25], [-4.29, -0.9, 38.65], [-6.42, -0.9, 37.04], [-5.38, -2.82, 33.95], [-4.34, -0.89, 32.38], [-6.45, -0.9, 30.75], [-5.29, -6.64, 52.91], [-4.24, -4.73, 51.31], [-6.37, -4.73, 49.71], [-5.35, -6.63, 46.64], [-4.29, -4.72, 45.04], [-6.42, -4.72, 43.43], [-5.35, -6.63, 40.25], [-4.29, -4.72, 38.65], [-6.42, -4.72, 37.04], [-5.38, -6.66, 33.95], [-4.34, -4.74, 32.36], [-6.44, -4.74, 30.73], [-2.11, -4.73, 52.91], [-1.05, -2.82, 51.31], [-3.19, -2.82, 49.71], [-2.16, -4.72, 46.64], [-1.11, -2.81, 45.04], [-3.23, -2.81, 43.43], [-2.16, -4.72, 40.25], [-1.11, -2.81, 38.65], [-3.23, -2.81, 37.04], [-2.22, -4.74, 33.98], [-1.16, -2.85, 32.39], [-3.28, -2.84, 30.76], [-8.48, -8.55, 52.91], [-7.42, -6.64, 51.31], [-3.19, -6.64, 49.71], [-8.53, -8.54, 46.64], [-7.48, -6.63, 45.04], [-3.23, -6.63, 43.43], [-8.53, -8.54, 40.25], [-7.48, -6.63, 38.65], [-3.23, -6.63, 37.04], [-8.58, -8.55, 33.98], [-7.53, -6.64, 32.39], [-3.28, -6.65, 30.76]], "largest_force_eV_per_A": 0.017}, "notes_on_the_results": {"warnings": ["The slab of ScN carries a field, by which its levels are put 0.18 eV higher at the interface than in its middle. The values are less sure for that.", "In r²SCAN's narrower gaps the two crystals' bands overlap, so charge that passes between them may make the offsets too small."]}, "run_times": ["structure search with the learned potential PET-MAD and D3 (180 atoms): 295 s on 16 vCPUs (AMD EPYC).", "r²SCAN+rVV10 potentials and edges of a bulk crystal in our DFT code, 2 runs (2 to 3 atoms): 3 to 5 s each on 16 vCPUs (AMD EPYC, Intel Xeon).", "HSE06 band edges of a bulk crystal in our DFT code, 2 runs (2 to 3 atoms): 4 to 6 s each on 16 vCPUs (AMD EPYC).", "r²SCAN+rVV10 relaxation of a slab in our DFT code, 3 runs (60 to 180 atoms): 56 to 800 s each on 16 vCPUs (Intel Xeon).", "r²SCAN+rVV10 single point of a slab in our DFT code, 3 runs (60 to 180 atoms): 53 to 329 s each on 16 vCPUs (Intel Xeon)."]}